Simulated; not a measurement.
{"subject": "Diffusion of F as an interstitial along the Σ5 (310)[001] symmetric tilt boundary of CuAl2 (θ phase)", "series": ["Interstitials diffusing along the Σ5 (310)[001] symmetric tilt boundary of CuAl2 (θ phase), in which the moving element changes", "Diffusion of F as an interstitial along grain boundaries of CuAl2 (θ phase), in which the boundary changes"], "method": "Plane-wave PAW r²SCAN, at a cutoff of 570 eV, with no spin–orbit coupling, zero-point energy, tunnelling or entropy. The periodic cell has 168 sites and one defect, 9.6 Å from its images. Its size is fixed, as are the atoms at its second boundary, 13.4 Å away. The perfect crystal's cell has 96 sites, and meshes that are about as dense. A learned potential proposed the defect's forms and the hops between them, some of several atoms at once, within about 4.5 Å of the boundary. An optimiser of ours then relaxed on r²SCAN's forces the forms that might be lowest, and the forms and saddles of the lowest routes, aiming at 0.03 eV/Å, on 4 k-points and with a Gaussian smearing of 0.25 eV. Those runs had no spin. Hops in which atoms pass from site to site in a ring round the cell, or that take an antisite about half its width from the rest of the defect, were left out. Each relaxed hop was traced from end to end, in steps that move no atom by more than about 1 Å, so a short one may have no points but its ends and its top. No frequencies were calculated. Each energy is a single point on 23 k-points, with a search for lower electronic states, extrapolated from a smearing of 0.15 eV. There the program solves a few k-points and interpolates to the rest, and the search's trials take a coarser mesh. The other methods are such single points on r²SCAN's deciding structures, on 23 k-points, scaled to their own volume of CuAl2: PBEsol (510 eV, lengths × 1.0011) and RPBE (510 eV, lengths × 1.0199). Lengths, charges and moments are r²SCAN's. A route is a chain of hops that carries F on without end, at least partly along the named direction, and its migration barrier is its highest point over that defect's lowest form. Each migration barrier counts from the lowest state in its own cell, so where the boundary binds the mover it can have a higher one than the crystal and still carry more.", "known_errors": "In random cases without a gap, a second search, twice as hard and on another potential, changed the easiest direction's value by 0.03 eV on average (2% of the mean value), and by over 0.1 eV in 4 of 32, and the other direction's by 0.02 eV on average (1% of the mean value), and by over 0.1 eV in 3 of 32. In tests, mostly of metals' grain boundaries, a new search in a cell of about twice the area changed the easiest direction's value by 0.15 eV on average (8% of the mean value), and by over 0.1 eV in 7 of 12, and the other direction's by 0.13 eV on average (6% of the mean value), and by over 0.1 eV in 3 of 11. One ordered boundary or interface at 0 K isn't a real one, which is more disordered and has many routes.", "lab_check": "Too few measurements could be compared to pass or fail our migration barriers in conducting compounds. The mean error of r²SCAN was 1.56 eV for 3 loosely measured activation energies of guests in films of TiN (205% of their size, with all of ours too high). Such measurements disagree widely, and a film may have open gaps between its grains.", "clean_boundary": {"method": "r²SCAN", "crystal": "θ phase", "sigma": 5, "disorientation_deg": 36.87, "energy_J_m2": 0.273, "excess_volume_A": 0.07, "work_of_separation_J_m2": 2.49, "roomiest_hole_radius_A": 1.96, "roomiest_hole_radius_in_the_bulk_A": 1.85, "repeat_in_coincidence_cells": 1, "found_by": "A search of 829 trials on interatomic potentials, ranked by the learned PET-MAD, varied the grains' slide, the boundary's number of atoms and its repeat, at the crystal's composition. r²SCAN relaxed the lowest candidates, and this is the lowest of those that ended soundly, or the simplest that ties with it."}, "in_the_perfect_crystal": [{"defect": "F as an interstitial", "searched": {"PET-MAD": {"starts": 27, "forms": 2, "paths": 20}, "r²SCAN": {"forms": 1, "paths": 1}}, "forms": [{"form": "A", "F": {"neighbours_A": {"Al": [1.77, 1.77]}, "next_atom_beyond_those_A": 2.86, "Voronoi_volume_A3": 12.7, "Bader_charge_e": -1.06}, "over_the_lowest_form_eV": {"r²SCAN": 0.0}}], "main_hops": [{"hop": 1, "between_forms": ["A", "A"], "atoms_that_move_A": [["F", 2.4]], "F_at_the_top": {"neighbours_A": {"Al": [2.09, 2.1, 2.1, 2.11]}, "next_atom_beyond_those_A": 3.04, "Voronoi_volume_A3": 12.7}, "top_over_its_two_ends_eV": {"r²SCAN": [0.26, 0.26]}, "top_over_the_lowest_form_eV": {"r²SCAN": 0.26}}], "lowest_route_in_any_direction": {"hops_in_a_repeat": 2, "repeat_A": 4.8, "highest_hop": 1, "migration_barrier_eV": {"r²SCAN": 0.26, "PBEsol": 0.24, "RPBE": 0.27}}}], "at_the_boundary": [{"defect": "F as an interstitial", "searched": {"PET-MAD": {"starts": 212, "forms": 27, "paths": 266}, "r²SCAN": {"forms": 11, "paths": 9, "further_tops_looked_at": 38}}, "forms": [{"form": "A", "F": {"height_A": 0.39, "neighbours_A": {"Al": [1.76, 1.89]}, "next_atom_beyond_those_A": 2.7, "Voronoi_volume_A3": 13.9}, "over_the_lowest_form_eV": {"r²SCAN": 0.0}}, {"form": "B", "F": {"height_A": 0.85, "neighbours_A": {"Al": [1.81, 1.84]}, "next_atom_beyond_those_A": 2.87, "Voronoi_volume_A3": 13.3}, "atoms_between_sites": ["Al", "F"], "host_atoms_well_off_their_sites": 1, "over_the_lowest_form_eV": {"r²SCAN": 0.01}}, {"form": "C", "F": {"height_A": 2.78, "neighbours_A": {"Al": [1.76, 1.77]}, "next_atom_beyond_those_A": 2.86, "Voronoi_volume_A3": 13.0}, "over_the_lowest_form_eV": {"r²SCAN": 0.1}}, {"form": "D", "F": {"height_A": 4.78, "neighbours_A": {"Al": [1.77, 1.78]}, "next_atom_beyond_those_A": 2.86, "Voronoi_volume_A3": 12.6}, "over_the_lowest_form_eV": {"r²SCAN": 0.11}}, {"form": "E", "F": {"height_A": 2.8, "neighbours_A": {"Al": [1.78, 1.79]}, "next_atom_beyond_those_A": 2.86, "Voronoi_volume_A3": 12.8, "Bader_charge_e": -1.06}, "over_the_lowest_form_eV": {"r²SCAN": 0.12}}, {"form": "F", "F": {"height_A": 2.51, "neighbours_A": {"Al": [1.81, 1.82]}, "next_atom_beyond_those_A": 2.35, "Voronoi_volume_A3": 12.3}, "over_the_lowest_form_eV": {"r²SCAN": 1.0}}, {"form": "G", "F": {"height_A": 3.78, "neighbours_A": {"Al": [1.8, 1.8]}, "next_atom_beyond_those_A": 2.35, "Voronoi_volume_A3": 11.2}, "over_the_lowest_form_eV": {"r²SCAN": 1.34}}, {"form": "H", "F": {"height_A": 1.68, "neighbours_A": {"Al": [1.81, 1.83]}, "next_atom_beyond_those_A": 2.28, "Voronoi_volume_A3": 11.3}, "over_the_lowest_form_eV": {"r²SCAN": 1.41}}], "main_hops": [{"hop": 1, "between_forms": ["C", "E"], "atoms_that_move_A": [["F", 2.4]], "F_at_the_top": {"height_A": 2.77, "neighbours_A": {"Al": [1.99, 2.07, 2.16, 2.18]}, "next_atom_beyond_those_A": 2.98, "Voronoi_volume_A3": 12.8}, "top_over_its_two_ends_eV": {"r²SCAN": [0.14, 0.12]}, "top_over_the_lowest_form_eV": {"r²SCAN": 0.24}}, {"hop": 2, "between_forms": ["E", "C"], "atoms_that_move_A": [["F", 2.4]], "F_at_the_top": {"height_A": 2.78, "neighbours_A": {"Al": [1.98, 2.09, 2.15, 2.17]}, "next_atom_beyond_those_A": 2.98, "Voronoi_volume_A3": 12.8}, "top_over_its_two_ends_eV": {"r²SCAN": [0.13, 0.15]}, "top_over_the_lowest_form_eV": {"r²SCAN": 0.25}}, {"hop": 3, "between_forms": ["G", "E"], "atoms_that_move_A": [["F", 2.39]], "F_at_the_top": {"height_A": 3.44, "neighbours_A": {"Al": [1.81, 1.91]}, "next_atom_beyond_those_A": 2.41, "Voronoi_volume_A3": 11.7}, "top_over_its_two_ends_eV": {"r²SCAN": [0.09, 1.31]}, "top_over_the_lowest_form_eV": {"r²SCAN": 1.43}}, {"hop": 4, "between_forms": ["H", "E"], "atoms_that_move_A": [["F", 2.46]], "F_at_the_top": {"height_A": 2.02, "neighbours_A": {"Al": [1.81, 1.96]}, "next_atom_beyond_those_A": 2.38, "Voronoi_volume_A3": 11.7}, "top_over_its_two_ends_eV": {"r²SCAN": [0.06, 1.34]}, "top_over_the_lowest_form_eV": {"r²SCAN": 1.46}}, {"hop": 5, "between_forms": ["F", "D"], "atoms_that_move_A": [["F", 2.67]], "F_at_the_top": {"height_A": 3.55, "neighbours_A": {"Al": [1.83, 1.95]}, "next_atom_beyond_those_A": 2.35, "Voronoi_volume_A3": 12.1}, "top_over_its_two_ends_eV": {"r²SCAN": [0.54, 1.42]}, "top_over_the_lowest_form_eV": {"r²SCAN": 1.53}}, {"hop": 6, "between_forms": ["G", "D"], "atoms_that_move_A": [["F", 2.5]], "F_at_the_top": {"height_A": 4.17, "neighbours_A": {"Al": [1.81, 1.96]}, "next_atom_beyond_those_A": 2.42, "Voronoi_volume_A3": 11.6}, "top_over_its_two_ends_eV": {"r²SCAN": [0.24, 1.47]}, "top_over_the_lowest_form_eV": {"r²SCAN": 1.57}}], "lowest_route_along_[001]": {"hops_in_a_repeat": 2, "repeat_A": {"[001]": 4.8, "[1-30]": 0.0}, "highest_hop": 2, "migration_barrier_eV": {"r²SCAN": 0.25, "PBEsol": 0.24, "RPBE": 0.27}}, "lowest_route_along_[1-30]": {"hops_in_a_repeat": 6, "repeat_A": {"[001]": 2.4, "[1-30]": 9.49}, "highest_hop": 6, "migration_barrier_eV": {"r²SCAN": 1.57, "PBEsol": 1.44, "RPBE": 1.34}}}], "result": {"in the perfect crystal": {"migration_barrier_eV": {"r²SCAN": 0.26, "PBEsol": 0.24, "RPBE": 0.27}}, "along [001]": {"migration_barrier_eV": {"r²SCAN": 0.25, "PBEsol": 0.24, "RPBE": 0.27}}, "along [1-30]": {"migration_barrier_eV": {"r²SCAN": 1.57, "PBEsol": 1.44, "RPBE": 1.34}}, "segregation_energy_eV_negative_if_bound": {"r²SCAN": -0.1, "PBEsol": -0.1, "RPBE": -0.09}, "easiest_top_over_the_lowest_state_in_the_perfect_crystal_eV": {"r²SCAN": 0.15, "PBEsol": 0.14, "RPBE": 0.17}, "easiest_direction_less_the_perfect_crystal_eV": {"r²SCAN": -0.01, "PBEsol": 0.0, "RPBE": -0.01}, "agreement": "In r²SCAN, PBEsol and RPBE the difference is within 0.05 eV of zero.", "with_the_segregation_energy_counted": {"about": "That difference plus the segregation energy is the change in the activation energy of the flux that this defect carries, while it's dilute and in equilibrium with the perfect crystal. A strongly bound one soon fills its sites, and then gains less. Another defect may carry more.", "easiest_direction_less_the_perfect_crystal_eV": {"r²SCAN": -0.11, "PBEsol": -0.1, "RPBE": -0.1}, "agreement": "The methods agree on the sign. In r²SCAN, PBEsol and RPBE that flux has a lower activation energy along the boundary. They span 0.01 eV, or 9% of the largest."}, "log10_rates": {"about": "The common logarithm of (kT/h) exp(−E/kT), per second, with that migration barrier as E. The prefactor is assumed, and entropies and correlation are left out, so it may be off by a few powers of ten. It's for a defect that is already there.", "at_100_C": {"easiest direction": {"r²SCAN": 9.5, "PBEsol": 9.6, "RPBE": 9.2, "spread": 0.4}, "perfect crystal": {"r²SCAN": 9.4, "PBEsol": 9.6, "RPBE": 9.2, "spread": 0.4}}, "at_400_C": {"easiest direction": {"r²SCAN": 11.3, "PBEsol": 11.4, "RPBE": 11.1, "spread": 0.3}, "perfect crystal": {"r²SCAN": 11.2, "PBEsol": 11.4, "RPBE": 11.1, "spread": 0.3}}}}, "structures": {"of": "F as an interstitial, at the boundary, relaxed in r²SCAN", "cell_A": [[9.5995, 0.0, 0.0], [-2.3999, 9.4891, 0.0], [0.0, 0.0, 26.7024]], "boundary_at_z_A": 13.35, "symbols": "Al Al Al Al Cu Cu Al Al Cu Cu Cu Cu Al Al Al Al Al Al Cu Cu Al Al Cu Cu Cu Cu Al Al Al Al Al Al Cu Cu Al Al Al Al Cu Cu Al Al Al Al Cu Cu Al Al Al Al Cu Cu Al Al Al Al Cu Cu Al Al Al Al Al Al Cu Cu Al Al Cu Cu Al Al Al Al Cu Cu Al Al Al Al Cu Cu Al Al Al Al Cu Cu Al Al Al Al Cu Cu Al Al Al Al Al Al Al Al Cu Cu Al Al Al Al Cu Cu Al Al Al Al Cu Cu Al Al Al Al Cu Cu Al Al Al Al Cu Cu Al Al Al Al Al Al Cu Cu Al Al Cu Cu Al Al Al Al Cu Cu Al Al Al Al Cu Cu Al Al Al Al Cu Cu Al Al Al Al Cu Cu Al Al Al Al F", "lowest_form_A": [[4.8, 6.38, 0.0], [4.8, 3.39, 0.0], [2.4, 5.23, 0.0], [2.4, 8.3, 0.0], [1.2, 1.06, 0.0], [3.6, 1.06, 0.0], [4.8, 8.8, 1.51], [2.4, 2.55, 1.64], [5.97, 4.74, 1.99], [3.63, 4.74, 1.99], [3.63, 4.74, 24.72], [5.97, 4.74, 24.72], [2.4, 2.55, 25.06], [4.8, 8.8, 25.19], [9.6, 6.38, 0.0], [9.6, 3.39, 0.0], [7.2, 5.23, 0.0], [7.2, 8.3, 0.0], [6.0, 1.06, 0.0], [8.4, 1.06, 0.0], [9.6, 8.8, 1.51], [7.2, 2.55, 1.64], [10.77, 4.74, 1.99], [8.43, 4.74, 1.99], [8.43, 4.74, 24.72], [10.77, 4.74, 24.72], [7.2, 2.55, 25.06], [9.6, 8.8, 25.19], [4.8, 0.73, 2.24], [2.4, 6.95, 2.27], [4.8, 3.12, 3.52], [4.8, 6.31, 3.61], [6.0, 8.57, 3.79], [3.61, 8.57, 3.79], [2.4, 1.31, 4.08], [2.4, 4.51, 4.21], [2.39, 6.95, 5.37], [4.8, 0.6, 5.46], [1.2, 2.84, 5.73], [3.6, 2.84, 5.73], [4.8, 5.09, 6.0], [4.79, 8.31, 6.05], [2.39, 1.21, 7.27], [2.39, 4.43, 7.33], [3.59, 6.67, 7.6], [5.98, 6.67, 7.61], [2.4, 8.9, 7.89], [4.79, 2.57, 7.96], [4.79, 5.01, 9.12], [4.78, 8.2, 9.25], [3.58, 0.94, 9.52], [1.19, 0.94, 9.52], [2.39, 3.21, 9.7], [2.38, 6.4, 9.8], [4.69, 2.56, 11.1], [2.36, 8.77, 11.1], [3.54, 4.78, 11.31], [1.21, 4.79, 11.34], [4.79, 6.96, 11.69], [2.41, 0.63, 11.76], [2.5, 3.06, 13.36], [2.36, 6.08, 13.35], [4.72, 4.47, 13.34], [4.62, 1.12, 13.37], [6.0, 8.49, 13.36], [3.57, 8.42, 13.36], [2.4, 0.63, 14.94], [4.79, 6.91, 15.01], [1.21, 4.74, 15.34], [3.55, 4.74, 15.37], [2.31, 8.7, 15.64], [4.75, 2.52, 15.6], [2.37, 6.33, 16.9], [2.38, 3.18, 16.99], [1.19, 0.91, 17.18], [3.58, 0.92, 17.18], [4.78, 8.15, 17.47], [4.79, 4.98, 17.57], [4.79, 2.55, 18.74], [2.38, 8.87, 18.83], [5.99, 6.64, 19.08], [3.59, 6.64, 19.1], [2.39, 4.4, 19.37], [2.39, 1.18, 19.43], [4.79, 8.27, 20.66], [4.79, 5.07, 20.71], [3.59, 2.82, 20.98], [1.2, 2.82, 20.98], [4.8, 0.59, 21.25], [2.39, 6.93, 21.34], [2.4, 4.49, 22.49], [2.4, 1.3, 22.63], [3.6, 8.56, 22.92], [5.99, 8.56, 22.92], [4.8, 6.3, 23.08], [4.8, 3.11, 23.19], [2.4, 6.94, 24.43], [4.8, 0.72, 24.46], [9.6, 0.73, 2.24], [7.2, 6.95, 2.27], [9.6, 3.12, 3.52], [9.6, 6.31, 3.61], [10.8, 8.57, 3.78], [8.4, 8.57, 3.79], [7.2, 1.32, 4.08], [7.2, 4.5, 4.22], [7.19, 6.94, 5.37], [9.6, 0.61, 5.46], [6.0, 2.84, 5.73], [8.39, 2.84, 5.74], [9.58, 5.09, 5.99], [9.59, 8.3, 6.04], [7.19, 1.22, 7.31], [7.19, 4.42, 7.35], [8.38, 6.67, 7.61], [10.78, 6.67, 7.6], [7.18, 8.91, 7.88], [9.59, 2.57, 7.96], [9.57, 5.01, 9.13], [9.58, 8.2, 9.24], [8.38, 0.96, 9.59], [5.98, 0.96, 9.59], [7.18, 3.21, 9.74], [7.19, 6.39, 9.83], [9.66, 2.57, 11.02], [7.21, 8.78, 11.1], [8.38, 4.76, 11.4], [6.01, 4.76, 11.35], [9.59, 6.96, 11.66], [7.18, 0.47, 11.74], [7.15, 3.63, 13.32], [7.18, 6.28, 13.34], [9.69, 4.08, 13.33], [9.82, 1.19, 13.36], [10.78, 8.37, 13.36], [8.41, 8.43, 13.36], [7.16, 0.26, 15.1], [9.59, 6.92, 15.03], [6.01, 4.72, 15.33], [8.37, 4.71, 15.28], [7.25, 8.71, 15.63], [9.62, 2.52, 15.66], [7.2, 6.33, 16.87], [7.18, 3.17, 16.96], [5.97, 0.92, 17.16], [8.38, 0.92, 17.16], [9.59, 8.17, 17.47], [9.57, 4.97, 17.56], [9.59, 2.54, 18.74], [7.18, 8.87, 18.84], [10.78, 6.63, 19.11], [8.39, 6.63, 19.09], [7.19, 4.39, 19.35], [7.19, 1.18, 19.42], [9.59, 8.27, 20.66], [9.58, 5.06, 20.71], [8.39, 2.82, 20.97], [6.0, 2.82, 20.97], [9.6, 0.59, 21.24], [7.19, 6.92, 21.33], [7.2, 4.49, 22.48], [7.2, 1.3, 22.63], [8.4, 8.56, 22.91], [10.8, 8.56, 22.92], [9.6, 6.3, 23.09], [9.6, 3.12, 23.19], [7.2, 6.94, 24.43], [9.6, 0.72, 24.46], [-2.42, 1.91, 12.96]], "top_of_the_easiest_route_A": [[4.8, 6.38, 0.0], [4.8, 3.39, 0.0], [2.4, 5.23, 0.0], [2.4, 8.3, 0.0], [1.2, 1.06, 0.0], [3.6, 1.06, 0.0], [4.8, 8.8, 1.51], [2.4, 2.55, 1.64], [5.97, 4.74, 1.99], [3.63, 4.74, 1.99], [3.63, 4.74, 24.72], [5.97, 4.74, 24.72], [2.4, 2.55, 25.06], [4.8, 8.8, 25.19], [9.6, 6.38, 0.0], [9.6, 3.39, 0.0], [7.2, 5.23, 0.0], [7.2, 8.3, 0.0], [6.0, 1.06, 0.0], [8.4, 1.06, 0.0], [9.6, 8.8, 1.51], [7.2, 2.55, 1.64], [10.77, 4.74, 1.99], [8.43, 4.74, 1.99], [8.43, 4.74, 24.72], [10.77, 4.74, 24.72], [7.2, 2.55, 25.06], [9.6, 8.8, 25.19], [4.8, 0.73, 2.24], [2.4, 6.95, 2.27], [4.8, 3.12, 3.51], [4.8, 6.31, 3.61], [6.0, 8.56, 3.78], [3.6, 8.56, 3.78], [2.4, 1.31, 4.07], [2.4, 4.5, 4.21], [2.39, 6.94, 5.37], [4.8, 0.6, 5.45], [1.2, 2.83, 5.72], [3.6, 2.83, 5.72], [4.79, 5.08, 5.99], [4.79, 8.29, 6.04], [2.39, 1.2, 7.28], [2.39, 4.42, 7.33], [3.59, 6.66, 7.6], [5.99, 6.66, 7.6], [2.39, 8.9, 7.87], [4.79, 2.56, 7.96], [4.79, 5.0, 9.12], [4.78, 8.18, 9.26], [3.58, 0.93, 9.54], [1.19, 0.94, 9.52], [2.39, 3.19, 9.71], [2.38, 6.38, 9.81], [4.78, 2.55, 11.07], [2.38, 8.76, 11.09], [3.56, 4.75, 11.34], [1.21, 4.76, 11.35], [4.79, 6.95, 11.7], [2.38, 0.7, 11.8], [2.42, 3.12, 13.32], [2.41, 6.1, 13.3], [4.78, 4.33, 13.34], [4.77, 1.19, 13.33], [5.98, 8.44, 13.34], [3.57, 8.44, 13.34], [2.4, 0.76, 14.82], [4.77, 6.94, 14.98], [1.18, 4.74, 15.34], [3.53, 4.74, 15.32], [2.37, 8.75, 15.58], [4.77, 2.54, 15.6], [2.36, 6.38, 16.86], [2.37, 3.18, 16.97], [1.18, 0.94, 17.15], [3.57, 0.91, 17.13], [4.78, 8.15, 17.41], [4.69, 4.94, 17.58], [4.77, 2.52, 18.74], [2.45, 8.91, 18.86], [5.97, 6.65, 19.1], [3.58, 6.65, 19.08], [2.38, 4.4, 19.37], [2.38, 1.21, 19.43], [4.78, 8.27, 20.66], [4.77, 5.07, 20.7], [3.59, 2.82, 20.98], [1.19, 2.83, 20.98], [4.8, 0.6, 21.27], [2.39, 6.93, 21.33], [2.4, 4.49, 22.49], [2.39, 1.3, 22.64], [3.6, 8.55, 22.92], [5.99, 8.56, 22.92], [4.8, 6.3, 23.08], [4.79, 3.11, 23.19], [2.4, 6.94, 24.43], [4.8, 0.73, 24.46], [9.6, 0.73, 2.24], [7.2, 6.95, 2.27], [9.6, 3.12, 3.51], [9.6, 6.3, 3.61], [10.79, 8.56, 3.78], [8.4, 8.56, 3.78], [7.2, 1.31, 4.07], [7.2, 4.5, 4.21], [7.19, 6.94, 5.37], [9.6, 0.6, 5.45], [6.0, 2.83, 5.72], [8.4, 2.83, 5.72], [9.59, 5.08, 5.99], [9.59, 8.29, 6.04], [7.19, 1.2, 7.28], [7.19, 4.42, 7.33], [8.39, 6.66, 7.6], [10.79, 6.66, 7.6], [7.18, 8.9, 7.87], [9.59, 2.56, 7.95], [9.59, 5.0, 9.11], [9.58, 8.2, 9.23], [8.38, 0.93, 9.54], [5.98, 0.93, 9.54], [7.18, 3.19, 9.71], [7.19, 6.38, 9.81], [9.58, 2.57, 11.0], [7.17, 8.76, 11.06], [8.36, 4.76, 11.34], [6.01, 4.74, 11.34], [9.59, 6.95, 11.66], [7.17, 0.68, 11.81], [7.14, 3.11, 13.31], [7.17, 6.1, 13.3], [9.58, 4.15, 13.32], [9.56, 1.23, 13.27], [10.78, 8.45, 13.34], [8.37, 8.47, 13.28], [7.12, 0.74, 14.83], [9.62, 6.8, 14.71], [5.99, 4.76, 15.34], [8.34, 4.66, 15.3], [7.13, 9.02, 15.46], [9.57, 2.51, 15.62], [7.14, 6.04, 17.04], [7.16, 3.15, 16.98], [5.98, 0.91, 17.13], [8.37, 0.9, 17.16], [9.61, 8.33, 17.75], [9.6, 4.91, 17.6], [9.58, 2.52, 18.76], [7.14, 8.9, 18.88], [10.78, 6.64, 19.09], [8.38, 6.64, 19.12], [7.18, 4.38, 19.38], [7.18, 1.19, 19.41], [9.59, 8.28, 20.68], [9.58, 5.06, 20.72], [8.38, 2.82, 20.98], [5.99, 2.83, 20.98], [9.59, 0.6, 21.27], [7.18, 6.92, 21.34], [7.2, 4.49, 22.5], [7.19, 1.3, 22.64], [8.4, 8.56, 22.92], [10.79, 8.56, 22.92], [9.6, 6.3, 23.09], [9.6, 3.12, 23.19], [7.2, 6.94, 24.43], [9.6, 0.73, 24.46], [-1.16, 7.52, 16.13]]}, "run_times": ["search for forms and paths on the learned potential PET-MAD (169 atoms): 8,721 s on 16 vCPUs (AMD EPYC).", "r²SCAN relaxations of forms, paths and saddles in the DFT code, 13 runs (169 atoms): 10 to 238 s each on one H100.", "force constants on the learned potential PET-MAD, from which DFT's optimiser starts, 10 runs (169 atoms): 53 to 168 s each on 8 vCPUs (AMD EPYC, Intel Xeon).", "search for forms and paths on the learned potential PET-MAD, 10 runs (97 to 169 atoms): 2 to 1,021 s each on 8 vCPUs (AMD EPYC, Intel Xeon).", "r²SCAN single point, with a search for lower electronic states, in the DFT code, 16 runs (169 atoms): 37 to 47 s each on one H100.", "PBEsol stresses of the perfect crystal, for its lattice, in the DFT code (6 atoms): 51 s on 16 vCPUs (AMD EPYC).", "PBEsol single point, with a search for lower electronic states, in the DFT code, 12 runs (168 to 169 atoms): 21 to 31 s each on one H100.", "RPBE stresses of the perfect crystal, for its lattice, in the DFT code (6 atoms): 49 s on 16 vCPUs (AMD EPYC).", "RPBE single point, with a search for lower electronic states, in the DFT code, 12 runs (168 to 169 atoms): 24 to 32 s each on one H100.", "r²SCAN single point, with a search for lower electronic states, in the DFT code (168 atoms): 1,045 s on 16 vCPUs (Intel Xeon).", "r²SCAN relaxations of forms, paths and saddles in the DFT code, 2 runs (97 atoms): 258 to 275 s each on 8 vCPUs (AMD EPYC 9755).", "r²SCAN single point, with a search for lower electronic states, in the DFT code, 3 runs (96 to 97 atoms): 654 to 706 s each on 8 vCPUs (AMD EPYC, AMD EPYC 9755).", "PBEsol single point, with a search for lower electronic states, in the DFT code, 3 runs (96 to 97 atoms): 245 to 347 s each on 8 vCPUs (AMD EPYC 9755, Intel Xeon).", "RPBE single point, with a search for lower electronic states, in the DFT code, 3 runs (96 to 97 atoms): 241 to 378 s each on 8 vCPUs (AMD EPYC 9755, Intel Xeon)."]}